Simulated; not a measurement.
{"film": "amorphous In–Ga–Zn oxide (In:Ga:Zn = 2:1:2)", "defect": "one H in an oxygen vacancy", "series": "Single H atoms in oxygen vacancies in amorphous In–Ga–Zn oxide (In:Ga:Zn = 2:1:2), from site to site", "method": "Plane-wave PAW DFT in our DFT code, at the one k-point (¼, ¼, ¼) and at the film's own fixed lattice. r²SCAN found the structures, with the middle of a smooth cutoff at 330 eV in the searches and then at 540 eV. HSE06, DD-PBE0 and HISS are single points at those structures, at 510 eV. DD-PBE0 has 1/ε∞ = 0.265 of exact exchange, by the film's calculated ε∞, and HISS is a double range-separated hybrid. An even number of electrons was relaxed without spin, and then tested for a lower magnetic state in r²SCAN, but in the hybrids only at saddles with a narrow gap. \"HSE06, relaxed\" is no single point, but has each structure converged again in HSE06. At each charge DFT relaxed starting structures about the site, and for a full shell that stayed there a learned potential proposed more. The lowest form at the site was taken, which needn't be the lowest in the cell. Where hops were searched, it then settled, step by step, into any lower minimum that it reaches with its electrons kept, either over less than 0.2 eV or, if that minimum is no hop away, by a way no higher than its lowest hop. Values are for the settled form unless they say otherwise. Only forms with the H on metal were searched, and a hydroxyl beside trapped electrons may lie lower. Further electrons count as the defect's if a metal within 4.2 Å of the H has a good share of them, so their trap may be a new bond beside it. Some starts at −1 moved metals or an O by 1 to 3 Å to make room for one, and how fast such a form arises is unknown. The learned potential followed up only the first round of those starts, and only where that gave a new or lower form. A hop moves an O or H by over 1.5 Å to another site, or changes what an H is bonded to. It keeps any trapped electrons at every minimum and saddle on its way, and in r²SCAN has a barrier back of at least 0.15 eV. Its barrier is r²SCAN's highest saddle over the start, with no zero-point energy or correction for images. Where it has several, those within 0.1 eV of that one were tested too, and some lower ones, as where its prefactor is large. Its rate adds the waiting time over any of them that lengthens the wait by a quarter or more in some method. An untested one may still be the slowest. A rate is along that one way, and counts no time in any minimum but the start. A hop's end may fall further. A single hop may be undone, so these aren't the activation energies of diffusion. Climbing-image nudged elastic bands (NEBs) ran towards the likeliest neighbouring minima. A saddle was sought at each hump, and any that converged was relaxed down both sides, until saddles, or NEBs with no hump, joined the two ends, or a few rounds had run. The lowest hops found are given, with each sort of end in turn. Rates are from harmonic transition-state theory with quantum modes and no thermal expansion, times Skodje and Truhlar's tunnelling factor for a parabolic barrier. A prefactor is one saddle's rate divided by exp(−barrier/kT), so it includes the zero-point energy, which the barrier leaves out. Every method's rate has r²SCAN's prefactor, in which any other mode within 15 cm⁻¹ of zero counts as 15. The modes are the whole cell's, at the lower cutoff. Structures and charges are r²SCAN's. In, Ga and Zn count as bonded to O within 2.65, 2.35 and 2.5 Å, and to H within 2.45, 2.2 and 2.25. A bond to O is broken or made if it passes that by 0.15 Å on both sides. Coordinates are in Å from the O, the vacant site, the H or the middle of two H.", "film's_making": "The film is modelled by 7 cubic, periodic and stoichiometric cells of 161 atoms, with no surface and no hydrogen of their own. A learned potential cooled each from a melt, at 10 K/ps from 1,900 to 700 K, at no pressure. 1 more of this film's cells was dropped for beginning to crystallise. r²SCAN relaxed the cells to zero pressure, though a cube keeps a shear stress of about 1 GPa, and aged them: it put a vacancy (neutral, and +2) or a proton at each O, or a hydride beside each metal atom, relaxed, undid that and relaxed again, and kept any form that was over 0.04 eV lower with no O–O or metal–metal bond. A wider search can still find lower ones. A sputtered or ALD film isn't made so, and its structure may differ.", "known_errors": "At 34 sites r²SCAN's search was repeated with twice the effort and another seed. Of their 50 lowest barriers, 37 stayed within 0.05 eV. The rest moved by a median of 24%, and three several-fold, mostly as the defect began in another form. At the full cutoff and with opposite finite differences, 12 hops' r²SCAN prefactors moved by 0.08 of a decade (root mean square; 20%), but the harmonic approximation itself wasn't tested. Converged again in cells eight times as large, in r²SCAN at the lower cutoff, 61 barriers moved by 0.10 eV (root mean square; 12% of their mean), and most where the defect rearranges the film widely. Nine more had saddles whose filled level lay over r²SCAN's conduction edge or within 0.3 eV of it, and at least four of those ionised. Even with their electrons kept at the defect, the nine fell by 25% on average (17% in HSE06 at those structures), and two by over 75%. At the same structures, 31 r²SCAN barriers differed in VASP by 0.05 eV (root mean square; 6%). Against the RPA at the same structures, 36 barriers of defects with H were on average 12% lower in r²SCAN, and 7 to 8% in HSE06 and DD-PBE0, while HISS's scattered by 12%. For 24 of bare vacancies, the root mean square difference was 5% in HSE06 and DD-PBE0, 10% in r²SCAN and 14% in HISS.", "lab_check": "We found no measured barrier or rate that is known to be this defect's, so these values are unchecked. Models of films' anneals and transistors' drift that were built on like calculations have missed their tests against measurements.", "cell": {"atoms": "In28 Ga14 Zn28 O91", "side_Å": 12.72, "film's_density_g/cm³": 6.03}, "site": "cell 4, site 146 (InGaZn), an O that was chosen at random, apart from its cell's others", "charges": [{"charge": "+1", "start": {"vacant_O_site_in_the_perfect_film": {"its_metals_(and_how_many_O_each_has)": "Ga at 1.82 Å (4 O), Zn at 1.90 Å (4 O), In at 2.09 Å (5 O)", "Bader_charge_e": -1.29, "electron's_potential_energy_over_the_mean_at_O_eV": 0.1}, "hydrogen_is": "H on metal", "hydrogen": [{"nearest_O_Å": 2.72, "its_metals": "Ga at 1.66 Å (3 O), Zn at 1.72 Å (3 O)", "Bader_charge_e": -0.46}]}, "search": "63 relaxations at neighbouring places, 38 NEBs and 43 saddles", "hops": [{"hop": "from H on metal to a hydroxyl", "saddles_on_the_way": 6, "H_moves_Å": [3.23], "film's_change": {"furthest_move": "Zn by 1.41 Å", "move_over_0.5_Å": "7 Zn, 6 O, 2 Ga and 2 In", "bonds_broken": "1 In–O, 1 Ga–O and 8 Zn–O", "bonds_made": "2 In–O, 1 Ga–O and 6 Zn–O"}, "saddle": {"its_unstable_mode_moves_most": "H", "hydrogen": [{"nearest_O_Å": 1.511, "its_metals": "Zn at 1.75 Å (3 O), In at 2.01 Å (4 O)", "Bader_charge_e": -0.07}], "atoms_within_3.5_Å_of_the_moving_H_xyz": "H 0.00 0.00 0.00; O -0.75 1.09 0.72; Zn 1.42 -0.84 0.58; In -0.44 -1.19 -1.56; Zn -1.69 1.73 -0.84; O -0.05 -2.05 1.68; O -0.64 1.02 -2.38; O 2.13 0.59 1.64; In 0.96 2.32 1.15; O -2.28 -1.53 -0.64; Zn -2.02 0.75 2.14; Zn -2.00 -2.12 1.20; O 1.37 2.77 -0.91; Ga 0.91 1.98 -2.46; Zn 0.73 -3.35 0.47", "imaginary_wavenumber_cm⁻¹": 1026}, "end": {"hydrogen_is": "a hydroxyl", "hydrogen": [{"nearest_O_Å": 0.976, "next_O_Å": 2.44, "between_those_O_Å": 3.3, "nearest_O's_metals": "Zn at 1.99 Å (4 O), Zn at 2.01 Å (4 O), In at 2.27 Å (6 O)", "Bader_charge_e": 0.57}], "trapped_electrons": {"of_the_highest_filled_level": "Zn with 2 O has 21% (and gains 0.54 e), In with 4 O has 18% (and gains 0.61 e)", "closest_of_those_metals": "Zn–In at 2.68 Å, against 3.62 in the perfect film"}}, "end_over_the_start_eV": {"r²SCAN": 0.15, "HSE06": 0.15, "DD-PBE0": 0.17, "HISS": 0.38, "HSE06, relaxed": 0.15}, "barrier_eV": {"r²SCAN": 1.17, "HSE06": 1.32, "DD-PBE0": 1.35, "HISS": 1.62, "HSE06, relaxed": 1.32}, "barrier's_range_across_methods": {"eV": 0.45, "percent_of_their_mean": 33}, "zero-point_change_eV": -0.11, "rates": {"100 °C": {"prefactor_THz": 2500.0, "log10_of_the_rate_per_second": {"r²SCAN": -0.4, "HSE06": -2.4, "DD-PBE0": -2.8, "HISS": -6.5, "HSE06, relaxed": -2.5}, "range_in_decades": 6.1, "H's_rate_over_D's": 2.8}, "250 °C": {"prefactor_THz": 1000.0, "log10_of_the_rate_per_second": {"r²SCAN": 3.7, "HSE06": 2.3, "DD-PBE0": 2.0, "HISS": -0.6, "HSE06, relaxed": 2.3}, "range_in_decades": 4.3, "H's_rate_over_D's": 2.0}, "400 °C": {"prefactor_THz": 700.0, "log10_of_the_rate_per_second": {"r²SCAN": 6.1, "HSE06": 5.0, "DD-PBE0": 4.7, "HISS": 2.7, "HSE06, relaxed": 4.9}, "range_in_decades": 3.4, "H's_rate_over_D's": 1.7}}}, {"hop": "from H on metal to a hydroxyl", "saddles_on_the_way": 2, "H_moves_Å": [2.19], "film's_change": {"furthest_move": "Zn by 1.54 Å", "move_over_0.5_Å": "4 Zn and 2 O", "bonds_broken": "4 Zn–O", "bonds_made": "1 In–O and 3 Zn–O"}, "saddle": {"its_unstable_mode_moves_most": "H", "hydrogen": [{"nearest_O_Å": 1.453, "its_metals": "Ga at 1.90 Å (3 O), Zn at 1.97 Å (3 O)", "Bader_charge_e": 0.02}], "atoms_within_3.5_Å_of_the_moving_H_xyz": "H 0.00 0.00 0.00; O 1.22 0.12 -0.79; Ga -1.57 1.06 -0.05; Zn -0.36 -0.30 1.91; Ga 1.98 1.42 0.31; O -0.93 1.57 -1.70; O 1.53 0.63 1.94; Zn 0.32 0.22 -2.59; O 0.77 -2.71 -0.53; Zn 2.30 -1.50 -0.82; O -0.30 -2.20 2.29; O -1.64 2.50 1.13; O 1.17 3.03 -0.12", "imaginary_wavenumber_cm⁻¹": 1243}, "end": {"hydrogen_is": "a hydroxyl", "hydrogen": [{"nearest_O_Å": 0.979, "next_O_Å": 2.13, "between_those_O_Å": 2.74, "nearest_O's_metals": "Ga at 1.93 Å (4 O), Zn at 2.05 Å (4 O), Zn at 2.10 Å (4 O)", "Bader_charge_e": 0.59}], "trapped_electrons": {"of_the_highest_filled_level": "Ga with 3 O has 17% (and gains 0.70 e), Zn with 3 O has 15% (and gains 0.41 e)", "closest_of_those_metals": "Ga–Zn at 2.57 Å, against 3.19 in the perfect film"}}, "end_over_the_start_eV": {"r²SCAN": 0.32, "HSE06": 0.41, "DD-PBE0": 0.44, "HISS": 0.73, "HSE06, relaxed": 0.41}, "barrier_eV": {"r²SCAN": 1.32, "HSE06": 1.46, "DD-PBE0": 1.5, "HISS": 1.82, "HSE06, relaxed": 1.47}, "barrier's_range_across_methods": {"eV": 0.5, "percent_of_their_mean": 33}, "zero-point_change_eV": -0.13, "rates": {"100 °C": {"prefactor_THz": 1800.0, "log10_of_the_rate_per_second": {"r²SCAN": -2.6, "HSE06": -4.5, "DD-PBE0": -5.1, "HISS": -9.3, "HSE06, relaxed": -4.6}, "range_in_decades": 6.7, "H's_rate_over_D's": 3.9}, "250 °C": {"prefactor_THz": 460.0, "log10_of_the_rate_per_second": {"r²SCAN": 1.9, "HSE06": 0.6, "DD-PBE0": 0.2, "HISS": -2.8, "HSE06, relaxed": 0.5}, "range_in_decades": 4.8, "H's_rate_over_D's": 2.2}, "400 °C": {"prefactor_THz": 270.0, "log10_of_the_rate_per_second": {"r²SCAN": 4.5, "HSE06": 3.5, "DD-PBE0": 3.2, "HISS": 0.8, "HSE06, relaxed": 3.4}, "range_in_decades": 3.7, "H's_rate_over_D's": 1.8}}}, {"hop": "H moves among the metals", "saddles_on_the_way": 2, "H_moves_Å": [3.09], "film's_change": {"furthest_move": "Ga by 0.88 Å", "move_over_0.5_Å": "1 Ga, 2 Zn and 6 O", "bonds_broken": "1 In–O and 1 Zn–O", "bonds_made": "3 In–O, 1 Ga–O and 3 Zn–O"}, "saddle": {"its_unstable_mode_moves_most": "H", "hydrogen": [{"nearest_O_Å": 2.279, "its_metals": "Zn at 1.65 Å (4 O), Zn at 2.15 Å (4 O)", "Bader_charge_e": -0.42}], "atoms_within_3.5_Å_of_the_moving_H_xyz": "H 0.00 0.00 0.00; Zn -0.47 0.38 1.54; Zn 1.48 -0.62 -1.43; O -0.08 -1.84 -1.34; O 0.80 1.91 1.14; Ga -0.14 -2.42 0.37; O -1.13 -1.52 1.67; O 1.24 1.20 -1.99; Ga 1.29 2.36 -0.54; Zn 2.33 -1.02 1.47; O 1.11 -0.44 3.11; O 3.08 -1.20 -0.47; O 1.37 -2.79 1.41; Zn -0.36 1.06 -3.28", "imaginary_wavenumber_cm⁻¹": 496}, "end": {"hydrogen_is": "H on metal", "hydrogen": [{"nearest_O_Å": 2.454, "its_metals": "Zn at 1.68 Å (4 O), Zn at 1.97 Å (4 O), Zn at 2.08 Å (4 O)", "Bader_charge_e": -0.49}]}, "end_over_the_start_eV": {"r²SCAN": 1.75, "HSE06": 1.67, "DD-PBE0": 1.67, "HISS": 1.74, "HSE06, relaxed": 1.67}, "barrier_eV": {"r²SCAN": 2.53, "HSE06": 2.56, "DD-PBE0": 2.57, "HISS": 2.71, "HSE06, relaxed": 2.57}, "barrier's_range_across_methods": {"eV": 0.17, "percent_of_their_mean": 7}, "zero-point_change_eV": -0.06, "rates": {"100 °C": {"prefactor_THz": 420.0, "log10_of_the_rate_per_second": {"r²SCAN": -19.6, "HSE06": -20.0, "DD-PBE0": -20.1, "HISS": -21.9, "HSE06, relaxed": -20.1}, "range_in_decades": 2.3, "H's_rate_over_D's": 1.8}, "250 °C": {"prefactor_THz": 320.0, "log10_of_the_rate_per_second": {"r²SCAN": -9.9, "HSE06": -10.2, "DD-PBE0": -10.3, "HISS": -11.6, "HSE06, relaxed": -10.2}, "range_in_decades": 1.7, "H's_rate_over_D's": 1.6}, "400 °C": {"prefactor_THz": 290.0, "log10_of_the_rate_per_second": {"r²SCAN": -4.5, "HSE06": -4.7, "DD-PBE0": -4.8, "HISS": -5.8, "HSE06, relaxed": -4.8}, "range_in_decades": 1.3, "H's_rate_over_D's": 1.5}}}]}], "note_on_the_runs": "A run of rough relaxations has up to four, with the time of all and the steps of the longest.", "run_times": ["rough r²SCAN relaxations of a search, in our DFT code, 24 runs (161 atoms): 208 to 583 s each on 8 vCPUs (AMD EPYC).", "rough r²SCAN bands, with their saddles and descents, in our DFT code, 38 runs (161 atoms): 91 to 1,989 s each on 8 vCPUs (AMD EPYC, Intel Xeon).", "r²SCAN saddle search and single point, in our DFT code, 3 runs (161 atoms): 315 to 375 s each on 8 vCPUs (AMD EPYC).", "single points in HSE06, DD-PBE0, HISS, with the search for lower states, in our DFT code, 6 runs (161 atoms): 37 to 68 s each on one H200.", "HSE06 saddle search and single point, in our DFT code, 3 runs (161 atoms): 29 to 33 s each on one H200.", "r²SCAN relaxation and single point, in our DFT code, 3 runs (161 atoms): 233 to 356 s each on 8 vCPUs (AMD EPYC).", "HSE06 relaxation and single point, in our DFT code, 3 runs (161 atoms): 25 to 31 s each on one H200.", "the whole cell's rough r²SCAN force constants, by finite differences, in our DFT code, 4 runs (161 atoms): 174 to 187 s each on one H200."]}